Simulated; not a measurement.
{"formula": "Ca3Lu4O9", "space_group": "R3", "property": "effective masses", "method": {"name": "r²SCAN without spin–orbit coupling or phonons, as the bare bands' conductivity masses, averaged over each edge's carriers at 300 K", "program": "The DFT code and BoltzTraP2 26.3.1", "known_error": "In our tests against HSE06 with spin–orbit coupling, r²SCAN's mean masses were 8% off for the electrons of 12 semiconductors and 13% off for the holes of nine, which were mostly too light."}, "notes": ["A carrier's mass is the harmonic mean over directions.", "The distance to the next band is the least at one k-point, among the states within 0.1 eV of the edge.", "r²SCAN puts lutetium's filled 4f level too high, so it may form the valence top here or mix into it, where a real crystal's doesn't.", "The remaining notes are on the crystal's structure and ground state.", "The gap in r²SCAN is typically 20 to 30% too narrow, by our tests."], "structure": {"cell": {"a": 5.705, "c": 24.493}, "sites": [["Ca", "3a", 0, 0, 0], ["Ca", "3a", 0, 0, 0.1749], ["Ca", "3a", 0, 0, 0.5614], ["Lu", "3a", 0, 0, 0.3054], ["Lu", "3a", 0, 0, 0.4308], ["Lu", "3a", 0, 0, 0.7431], ["Lu", "3a", 0, 0, 0.8702], ["O", "9b", 0.0246, 0.7167, 0.3701], ["O", "9b", 0.0585, 0.3444, 0.4793], ["O", "9b", 0.0575, 0.7159, 0.919]], "relaxed_in": "r²SCAN", "starting_structure": "a guess, made by putting other elements into another crystal's structure, and relaxing or resizing it with learned potentials"}, "values": {"electron_mass_mₑ": 0.44, "electron_masses_by_direction_mₑ": {"in the ab plane": 0.46, "along c": 0.41}, "electron_density_of_states_mass_mₑ": 0.44, "effective_density_of_conduction_states_at_300_K_per_cm3": 7.2e+18, "conduction_bottom_at": "Γ", "distance_to_the_next_conduction_band_eV": 1.18, "hole_mass_mₑ": 2.5, "hole_masses_by_direction_mₑ": {"in the ab plane": 6.8, "along c": 1.1}, "hole_density_of_states_mass_mₑ": 4.1, "effective_density_of_valence_states_at_300_K_per_cm3": 2.1e+20, "valence_top_at": "Γ", "distance_to_the_next_valence_band_eV": 0.0}, "ground_state": {"method": "r²SCAN", "program": "dft", "energy_above_hull_meV_per_atom": 96, "magnetic_order": "none"}, "run_times": {"this_property": ["r²SCAN single point with band energies, 2 runs (16 atoms, 49 k-points): 27 s (bands at 42 k-points) and 29 s (bands at 46 k-points) on 4 vCPUs (AMD EPYC).", "r²SCAN single point with band energies, 4 runs (16 atoms, 49 k-points): from 24 s (bands at 320 k-points) to 57 s (bands at 248 k-points) on 16 vCPUs, summing to 2.6 min.", "BoltzTraP2, band interpolation and Boltzmann transport (16 atoms, 6 bands, 572 irreducible k-points): 23 s on 4 vCPUs (Intel Xeon).", "Together these used 48 vCPU-minutes."]}}